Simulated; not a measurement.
{"reaction": "Ta(CH3)3Cl2 + HBr → Ta(CH3)3BrCl + HCl", "what": "Protolysis in the gas: the Br of HBr takes the place of Cl on Ta, and that leaves with its H.", "about": "One reaction of two uncharged molecules in the gas. The first is a precursor for atomic layer or chemical vapour deposition, a fragment of one or the product of its earlier exchanges, and the other a co-reactant, etchant, by-product or radical that it may meet. Such reactions run where doses overlap, and are only analogues of those on a surface. The reaction was listed by rule, so the same pair may react faster in another way, and its molecules may never have been made. Each is taken as a monomer, though some, such as BH3 and many of Al's, dimerise. Formulas show which atoms are joined, and no multiple bonds.", "method": {"program": "PySCF 2.15.1, in Gaussian basis sets with density fitting. Elements beyond Kr have scalar-relativistic core potentials, and lighter ones no relativity.", "search": "The learned potential OrbMol-v2 searched each molecule's shapes, conformers and spins. It sought the path from random guesses with the bonds half made, and by drawing the free molecules together, and followed each saddle down on both sides. Isomers of one complex are taken to interconvert freely.", "structures": "The lowest few forms of each molecule and the lowest path's saddles were relaxed in ωB97X-D3(BJ), in def2-TZVP with def2-SVP on C and H. So were that path's intermediates, and the reactants' complex and the deepest one where the potential binds them by over 34 kJ/mol, in one whole spin. That functional also gave the harmonic vibrations (by finite differences), the dipoles, the Mayer bond orders and the Hirshfeld charges, whose free atoms are spherical, spin-restricted Hartree–Fock ones.", "energies": "Single points on those structures in def2-TZVPD, with no counterpoise correction. ωB97M-V is the main method, and each molecule has the spin that is lowest in it. Open shells are unrestricted, and so is a singlet saddle, pair's complex or molecule with a partly filled d shell, where ωB97X-D3(BJ) finds that lower. Those states were tested for stability only in that functional, from which the others start. The d⁰ molecules of Cr, Ru and Os were tested too, unless a doubt says otherwise, but are taken as open shells only where all four functionals prefer that by 8 kJ/mol or more, since exact exchange favours it. Other singlet molecules are restricted and untested. r²SCAN has no exact exchange, and usually puts barriers too low. Spin–orbit coupling is left out, but for the levels of free O, OH and halogen atoms, which are from separate first-order PBE0 runs in our DFT code.", "CCSD(T)": "On restricted Hartree–Fock orbitals with a frozen core, in def2-TZVPP, plus MP2's change on going to def2-QZVPP. It isn't extrapolated to a complete basis. Transition metals' outer s and p shells, and the d shells of Ga to Br and In to I, are correlated in these valence bases with no counterpoise correction, which overbinds their saddles and complexes (by up to 26 kJ/mol, or 39%, in a few tests in MP2).", "thermal_terms": "Ideal gases at 1 bar, of rigid rotors with unscaled harmonic vibrations, each in one conformer. The entropy of modes under about 100 cm⁻¹ is damped by Grimme's formula. All the methods share these terms.", "rates": "Transition-state theory from the free reactants over each saddle, with Eckart's tunnelling. That is in series with their meeting, as hard spheres 5 Å across, and with the products' parting, by detailed balance with such a meeting (or for a single product, with its falling apart at kT/h). They're forward rates, in the limit of high pressure, with any complex in a steady state. An error of 10 kJ/mol changes one eightfold at 300 °C. The shared entropies' error can be tenfold too, and isn't in the spread."}, "known_errors": ["Against measurements on small molecules, ωB97M-V missed three of our five marks. Its reaction enthalpies are off by 7 kJ/mol on average (8%) in 27 cases with no transition metal, which passed, and by 20 (24%) in 14 with one, which missed. Its 16 rates of abstraction are off threefold on average, which passed. Its 12 other rates are off twentyfold, and their changes between like cases by 106%, which missed. The worst are its only two of transition metals: Ti(NMe2)4 with NH3 is ten million times too slow, for no known reason, and Fe(CO)4 with H2, which changes spin, 20,000 times too fast. Its 20 activation energies are off by 7 kJ/mol (42%), which missed. In that order CCSD(T), which lacks that Ti case, is off by 6%, 16%, elevenfold, eightfold and 21%. Four more cases have no calculated rate. Nearly all the rates are of silanes and germanes, and none is of Mo, W, Ru, Rh or Ir, nor of an exchange between centres, a silylation, an addition to an oxo or a transfer of O.", "In 47 random cases with a rate, most of them small, a separate search from other random starts gave one over ten times higher in 1 (2%), by 300,000 times, and over ten times lower in 2.", "DFT refines only the potential's lowest saddle for a stage, unless that fails. "], "molecules": {"Ta(CH3)3Cl2": {"spin": "singlet", "reacting_bonds": ["Ta–Cl 2.33 Å, order 1.11"], "charges_e": ["Ta +0.68"], "dipole_D": 0.05, "symmetry_number": 6}, "HBr": {"spin": "singlet", "reacting_bonds": ["H–Br 1.42 Å, order 0.99"], "dipole_D": 0.95, "symmetry_number": 1}, "Ta(CH3)3BrCl": {"spin": "singlet", "reacting_bonds": ["Ta–Br 2.48 Å, order 1.07"], "charges_e": ["Ta +0.67"], "dipole_D": 0.27, "symmetry_number": 3}, "HCl": {"spin": "singlet", "reacting_bonds": ["H–Cl 1.28 Å, order 0.99"], "dipole_D": 1.26, "symmetry_number": 1}}, "reaction_enthalpy_at_298_K_kJ_mol": {"ωB97M-V": 5.2, "PW6B95-D3(BJ)": 3.5, "PBE0-D3(BJ)": 3.0, "r²SCAN-D4": 6.1, "CCSD(T)": 1.0, "range": "5.1 kJ/mol, of values near zero", "signs": "too near zero to tell"}, "of_which_zero_point_kJ_mol": 0.7, "reaction_entropy_at_298_K_J_mol_K": 5.1, "ωB97M-V_reaction_free_energy_at_1_bar_kJ_mol": {"100 °C": 3.4, "200 °C": 3.0, "300 °C": 2.6, "400 °C": 2.2}, "paths": [{"whole_spin": "singlet", "tries": 128, "path": "The lowest found. A lower one may exist.", "stages": [{"saddle_between": "the reactants' complex and the products' complex, by descents on the potential, whose saddle is like this one", "imaginary_mode_cm-1": "244i", "enthalpy_over_the_free_reactants_at_298_K_kJ_mol": {"ωB97M-V": 49.7, "PW6B95-D3(BJ)": 45.0, "PBE0-D3(BJ)": 38.0, "r²SCAN-D4": 38.2, "CCSD(T)": 46.3, "range": "11.7 kJ/mol, 27% of their mean size", "signs": "agree"}, "of_which_zero_point_kJ_mol": 4.2, "entropy_at_298_K_J_mol_K": -161.5, "parting": ["Ta–Cl 2.59 Å, order 0.59", "H–Br 1.67 Å, order 0.49"], "forming": ["Ta–Br 2.78 Å, order 0.52", "H–Cl 1.56 Å, order 0.44"], "charge_on_the_first_reactants_atoms_e": 0.01, "structure_Å": "Ta 0.00 0.00 0.00; C 0.26 -0.94 1.91; H -0.72 -1.12 2.37; H 0.81 -1.89 1.83; H 0.84 -0.27 2.57; C -1.57 -1.45 -0.26; H -1.17 -2.47 -0.33; H -2.28 -1.40 0.58; H -2.12 -1.22 -1.19; C 0.61 -0.96 -1.84; H 0.82 -2.02 -1.61; H 1.51 -0.52 -2.28; H -0.20 -0.92 -2.59; Cl -1.66 1.53 0.44; Cl 2.57 0.01 0.33; Br 1.08 2.21 -1.29; H 2.23 1.23 -0.57"}], "lowest_complexes_found": [{"what": "the reactants' complex", "enthalpy_over_the_free_reactants_at_298_K_kJ_mol": {"ωB97M-V": -10.7, "PW6B95-D3(BJ)": -12.1, "PBE0-D3(BJ)": -11.8, "r²SCAN-D4": -9.7, "range": "2.4 kJ/mol, 22% of their mean size", "signs": "agree"}, "entropy_at_298_K_J_mol_K": -110.7, "parting": ["Ta–Cl 2.35 Å, order 1.04", "H–Br 1.43 Å, order 0.95"], "forming": ["Ta–Br 4.14 Å, order 0.06", "H–Cl 2.54 Å, order 0.03"], "charge_on_the_first_reactants_atoms_e": -0.01}]}], "rates": {"°C": [100, 200, 300, 400], "log10_rate_constant_cm3_per_molecule_and_s": {"ωB97M-V": [-21.7, -19.9, -18.7, -17.9], "PW6B95-D3(BJ)": [-21.0, -19.4, -18.3, -17.5], "PBE0-D3(BJ)": [-20.1, -18.6, -17.7, -17.0], "r²SCAN-D4": [-20.1, -18.7, -17.7, -17.0], "CCSD(T)": [-21.2, -19.6, -18.4, -17.6], "range": [1.6, 1.3, 1.0, 0.9]}, "ωB97M-V_log10_chance_per_collision": [-12.1, -10.4, -9.3, -8.4], "ωB97M-V_limited_at_300_°C_by": "a saddle", "ωB97M-V_tunnelling_factor_at_the_highest_saddle": [1.0, 1.0, 1.0, 1.0]}, "run_times": ["search over shapes, conformers and spins, with the learned potential OrbMol-v2, 4 runs (2 to 15 atoms): 10 to 43 s each on 4 vCPUs (AMD EPYC, Intel Xeon).", "ωB97X-D3(BJ) relaxations and vibrations, and single points in four functionals, in PySCF, 2 runs (15 atoms): 556 to 712 s each on 8 vCPUs (AMD EPYC).", "ωB97X-D3(BJ) relaxations and vibrations, and single points in four functionals, in PySCF, 2 runs (2 atoms): 8 to 10 s each on 4 vCPUs (AMD EPYC).", "search for a reaction's path, with the learned potential OrbMol-v2, 2 runs (17 atoms): 228 to 430 s each on 16 vCPUs (AMD EPYC, Intel Xeon).", "ωB97X-D3(BJ) saddle search and vibrations, and single points in four functionals, in PySCF (17 atoms): 906 s on 8 vCPUs (AMD EPYC).", "ωB97X-D3(BJ) relaxation of a complex, its vibrations, and single points in four functionals, in PySCF (17 atoms): 1,088 s on 8 vCPUs (AMD EPYC).", "CCSD(T) in a triple-zeta basis, and MP2 in that and a quadruple-zeta one, in PySCF, 2 runs (15 to 17 atoms): 3,867 to 8,092 s each on 32 vCPUs (AMD EPYC, Intel Xeon).", "CCSD(T) in a triple-zeta basis, and MP2 in that and a quadruple-zeta one, in PySCF (15 atoms): 2,307 s on 16 vCPUs (AMD EPYC).", "CCSD(T) in a triple-zeta basis, and MP2 in that and a quadruple-zeta one, in PySCF, 2 runs (2 atoms): 4 to 6 s each on 4 vCPUs (AMD EPYC)."]}